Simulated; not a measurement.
{"material": "P-3m1 BaMg₂Bi₂(0001) on P-3m1 GeSb₄Te₇(0001)", "family": "junctions of semiconductors and insulators", "design": {"substrate": "GeSb4Te7", "film": "BaMg2Bi2", "fit": 1}, "method": "Our DFT code. r²SCAN+rVV10 with PAW at 480 eV and a dipole correction, on two stoichiometric slabs that meet at one interface, in vacuum. A metal's slab is about 12 Å thick, and another's about 18 to 22 Å, or less in the densest crystals. The learned potential PET-MAD, with D3, thins the strained film, relaxes each slab's far face, and searches the placings of a few stored endings. It moves a magnetic metal, and some other magnets, only as a whole, and those thin as a usual metal does. For up to three pairs of endings, DFT then relaxes up to 6 Å on each side of the interface, with the rest of the film rigid, and the same atoms of each slab alone. The values are those of the pair with the highest work of separation less the cost of its two cuts, which is the potential's less what the bare slabs gain in DFT. Band edges are the unstrained bulk crystals' in HSE06, plus spin–orbit shifts from r²SCAN in VASP where an element is as heavy as Cu (in a magnet, only with Se, Br, Te or I). They are lined up by the atoms' potentials in each slab's middle, and followed to the interface along any field there. Where a metal's carriers enter r²SCAN's own bands, they are read just behind the relaxed atoms. The crystals were relaxed once beforehand in VASP's r²SCAN+rVV10, and PET-MAD ranked their faces.", "check_against_measurements": {"summary": "The valence offsets were compared with published measurements on 103 pairs, whatever face was measured, and the conduction offsets on 40, many of them derived from measured gaps. They were 0.91 and 0.93 eV off (root mean square). Half of the valence offsets were within 0.38 eV, but 19 missed by over 1 eV, and the worst by 3.9 eV. Sorted afterwards, those with a face that is said to be made neutral by a partly filled plane, or with a warning of a field, did no better than predicting no change, and those with a gap of over 6 eV were about 1.2 eV off. The work and the dipole are unchecked. About a fifth of the library was added after this comparison: most of its magnets, ordered alloys and semimetals, every crystal of over 24 atoms, and those with Pr, Nd or a noble gas.", "properties": {"valence offset": {"bar": "missed, with a mean error in a change of 0.92 eV, against a bar of 0.35 and 1.76 for predicting no change", "least_change_taken_as_resolved": "0.95 eV"}, "conduction offset": {"bar": "missed, with a mean error in a change of 0.70 eV, against a bar of 0.35 and 1.42 for predicting no change", "least_change_taken_as_resolved": "0.95 eV"}}}, "no_result": "The band edges of bulk GeSb₄Te₇ couldn't be calculated, so no DFT was run on the interface. The electrons did not reach self-consistency.", "run_times": ["structure search with the learned potential PET-MAD and D3 (93 atoms): 91 s on 16 vCPUs (AMD EPYC).", "r²SCAN+rVV10 potentials and edges of a bulk crystal in our DFT code, 2 runs (5 to 12 atoms): 4 to 17 s each on 16 vCPUs (AMD EPYC).", "HSE06 band edges of a bulk crystal in our DFT code, 2 runs (5 to 12 atoms): 9 to 36 s each on 16 vCPUs (AMD EPYC)."]}